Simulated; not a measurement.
{"material": "Pnma Ir₃Si₄(100) on Fm-3m MgO(100)", "family": "metals on semiconductors and insulators", "design": {"substrate": "MgO", "film": "Ir3Si4", "fit": 1}, "method": "One abrupt interface between two stoichiometric slabs in vacuum, at 0 K, with the film strained to the substrate. Indices are on the axes of each space group's standard setting. Each crystal was relaxed beforehand in r²SCAN+rVV10 in VASP. The learned potential PET-MAD ranked its faces and endings, and with D3 chose the arrangement, and but for magnetic metals and some other magnets set the film's thinning and inner displacements and each slab's far face, which DFT holds as they are. r²SCAN+rVV10 in our DFT code (PAW, 480 eV, dipole correction) relaxed up to 6 Å on each side of the interface, and the same atoms of each slab alone, for up to three pairs of endings. The values are those of the pair with the highest work of separation less the cost of its two cuts, which is the potential's less what the bare slabs gain in DFT. Band edges are those of the unstrained bulk crystals in HSE06, plus any spin–orbit shift from r²SCAN in VASP, lined up by the atoms' potentials in each slab's middle, and followed to the interface along any field there.", "check_against_measurements": {"summary": "The barriers were compared with published measurements on 249 pairs, whatever face was measured and with a pair's two barriers related by its measured gap, and were 0.45 eV off for electrons and 0.53 for holes (root mean square), with the largest misses on wide gaps. Their differences between two substrates under one metal beat predicting none, though for electrons only narrowly without the gaps of over 5 eV, but those between two metals on one substrate didn't: they were 0.44 eV off against 0.38, though 70% of those measured at 0.2 eV or more had the right sign. The works were compared with those of 62 pairs, mostly from liquid drops on ceramics or glass and then raised by 28% (the median by which the solid metals' calculated surface energies exceed their liquids' measured surface tensions), and were 0.76 J/m² too high on average, most of all on nitrides, SiC and diamond, and their differences were worse than predicting none (1.04 against 0.54 J/m²). The dipole is unchecked. Where two metals' barriers were calculated to differ by 0.65 eV or more, the measured difference was typically a third of that, so a ranking of metals is the calculation's, and may not hold in real contacts. The 25 electron barriers that were calculated at 0.6 eV or less, with 1.5 eV or more for holes, were 0.5 eV too low on average. About a fifth of the library was added after this comparison: most of its magnets, ordered alloys and semimetals, every crystal of over 24 atoms, and those with Pr, Nd or a noble gas. Eleven electron barriers with those metals, seven of them Cr's, were then 0.77 eV off, or 0.43 without Cr on BN, which was 2.2 eV too low. Three more were stopped unfinished.", "properties": {"electron barrier": {"bar": "missed, with an error in a change of substrate of 0.63 eV, against a bar of 0.40 and 1.31 for predicting no change", "least_change_taken_as_resolved": "0.65 eV"}, "hole barrier": {"bar": "missed, with an error in a change of substrate of 0.80 eV, against a bar of 0.40 and 1.71 for predicting no change", "least_change_taken_as_resolved": "0.8 eV"}}, "failed": {"a barrier's change between two metals on one substrate": "an error of 0.44 eV, against a bar of 0.40 and 0.38 for predicting no change", "work of separation": "an error in a change of 1.04 J/m², against a bar of 0.45 and 0.54 for predicting no change"}}, "known_limit": "Against measurements of liquid metals on crystals with a gap, this method's works of separation did worse than predicting no change. They are those of ideal, clean faces, and can be many times the measured ones, above all on diamond, SiC and nitrides. Our DFT code often warns that a k-mesh, which is shifted off Γ, lacks the crystal's symmetry. For 107 bulk crystals with that warning, the HSE06 gaps were within 0.1 eV of VASP's. Its effect on the slabs is untested.", "warnings": ["Only those faces of Ir₃Si₄ that have small cells were tried, so it may have one of lower energy.", "Nothing tests how far the two crystals would react in time, or whether this interface could be grown. Other faces, endings or oxygen contents can give very different values."], "substrate": {"formula": "MgO", "space_group": "Fm-3m", "lattice_lengths_A": [4.185, 4.185, 4.185], "face": "(100)", "cells_in_the_ending": 1, "outer_planes_before_relaxing": "MgO, MgO at 2.1 Å", "on_the_relaxed_bare_face": "each element's outermost atom lies at a depth of 0.0 Å for O and 0.0 Å for Mg", "hse06_gap_eV": 6.69, "r2scan_rvv10_gap_without_spin_orbit_coupling_eV": 5.78, "spin_orbit_coupling_included": false, "bare_ionisation_energy_eV": 6.3, "bare_electron_affinity_eV": -0.39}, "film": {"formula": "Ir3Si4", "space_group": "Pnma", "lattice_lengths_A": [18.859, 3.691, 5.79], "face": "(100)", "cells_in_the_ending": 1, "outer_planes_before_relaxing": "Si, Ir at 0.3 Å, Ir at 1.5 Å, Si at 1.9 Å", "on_the_relaxed_bare_face": "each element's outermost atom lies at a depth of 0.0 Å for Si and 0.5 Å for Ir", "note": "The lattice lengths are the unstrained crystal's, and the bare levels the strained film's.", "bare_work_function_eV": 4.75}, "fit": "3 cells of Ir₃Si₄(100) on 7 of MgO(100), with [011] along [01-3], in 61.3 Å² and 210 atoms; the film is strained by +0.6% and −5.0% in the plane and +1.4% along its normal", "values": {"electron_barrier_eV": 2.22, "hole_barrier_eV": 4.48, "work_of_separation_J_per_m2": 1.12, "shortest_distance_across_A": 1.81, "interface_dipole_eV": 2.93}, "standard_errors": {}, "definitions": {"electron_barrier_eV": "The substrate's conduction edge less the Fermi level.", "hole_barrier_eV": "The Fermi level less the substrate's valence edge.", "work_of_separation_J_per_m2": "The energy to part the interface into two relaxed slabs, with the film still strained.", "shortest_distance_across_A": "The shortest distance between an atom of the substrate and one of the film.", "interface_dipole_eV": "How far joining raises the film's levels against the substrate's, from where a common vacuum level puts them."}, "search": ["the learned potential PET-MAD, with D3's dispersion, relaxed 30 placings of 3 pairs of endings, and has a work of separation of 1.28 J/m² for this one", "MgO ends, before relaxing and in one cell of its face, in MgO, MgO at 2.1 Å", "Ir₃Si₄ ends, before relaxing and in one cell of its face, in Si, Ir at 0.3 Å, Ir at 1.5 Å, Si at 1.9 Å"], "other_endings": ["in the same DFT with Ir₃Si₄ ending in Si, Si at 1.0 Å, Ir₂ at 1.6 Å, Si at 2.6 Å, which ranks 0.10 J/m² behind: electron barrier 2.37 eV, hole barrier 4.33 eV, dipole +2.80 eV and work of separation 0.97 J/m², with a bare work function of 4.77 eV for Ir₃Si₄ and Si–O nearest across (its joined cell's furthest atom, of O, moved 0.60 Å)", "in the same DFT with Ir₃Si₄ ending in Si, Ir₂ at 1.0 Å, Si at 1.6 Å, Si at 2.6 Å, which ranks 0.19 J/m² behind: electron barrier 2.88 eV, hole barrier 3.81 eV, dipole +2.30 eV and work of separation 1.12 J/m², with a bare work function of 4.79 eV for Ir₃Si₄ and Si–O nearest across (its joined cell's furthest atom, of Si, moved 1.41 Å; less sure, for a rearranged joined cell and a rearranged bare slab)"], "bonding": "shortest distance across 1.81 Å (Si–O, the film's atom first); contacts within 1.17 times their covalent radii and 0.7 Å of both atoms' shortest: Si–O 3.3 per nm² at 1.81–1.87 Å, Ir–Mg 11.4 per nm² at 2.71–3.11 Å, Si–Mg 1.6 per nm² at 2.80 Å", "structure": {"cell_A": [[2.959, 5.918, 0.0], [-8.877, 2.959, 0.0], [0.0, 0.0, 50.4]], "symbols": "Mg O Mg O Mg O Mg O Mg O Mg O Mg O Mg O Mg O Mg O Mg O Mg O Mg O Mg O Mg O Mg O Mg O Mg O Mg O Mg O Mg O Mg O Mg O Mg O Mg O Mg O Mg O Mg O Mg O Mg O Mg O Mg O Mg O Mg O Mg O Mg O Mg O Mg O Mg O Mg O Mg O Mg O Mg O Mg O Mg O Mg O Mg O Mg O Mg O Mg O Mg O Mg O Mg O Mg O Mg O Mg O Mg O Mg O Mg O Mg O Mg O Mg O Mg O Si Si Ir Ir Si Si Ir Ir Si Si Si Ir Ir Si Si Si Ir Ir Si Si Ir Ir Si Si Si Ir Ir Si Si Si Ir Ir Si Si Ir Ir Si Si Si Ir Ir Si Si Si Ir Ir Si Si Ir Ir Si Si Si Ir Ir Si Si Si Ir Ir Si Si Ir Ir Si Si Si Ir Ir Si Si Si Ir Ir Si Si Ir Ir Si Si Si Ir Ir Si", "substrate_atoms": 126, "positions_from_the_learned_potential_A": [[-5.92, 2.96, 6.69], [-4.44, 4.44, 6.67], [-4.44, 4.44, 8.78], [-5.92, 2.96, 8.8], [-2.96, 5.92, 10.87], [-4.44, 4.44, 10.89], [-4.44, 4.44, 12.97], [-5.92, 5.92, 12.97], [-5.92, 2.96, 15.06], [-4.44, 4.44, 15.06], [-4.44, 4.44, 17.16], [-2.96, 2.96, 17.16], [-5.92, 2.96, 19.25], [-4.44, 4.44, 19.24], [-4.43, 4.44, 21.35], [-5.94, 2.94, 21.35], [-5.85, 3.03, 23.39], [-4.42, 4.47, 23.39], [-5.92, 5.92, 6.69], [-4.44, 7.4, 6.67], [-4.44, 7.4, 8.78], [-5.92, 5.92, 8.8], [-5.92, 2.96, 10.87], [-4.44, 7.4, 10.89], [-4.44, 7.4, 12.97], [0.0, 0.0, 12.97], [-5.92, 5.92, 15.06], [-4.44, 7.4, 15.06], [-4.44, 7.4, 17.16], [-2.96, 5.92, 17.16], [-5.92, 5.92, 19.25], [-4.43, 7.4, 19.24], [-4.46, 7.39, 21.31], [-5.9, 5.93, 21.36], [-5.93, 5.87, 23.71], [-4.36, 7.4, 23.73], [-2.96, 2.96, 6.69], [-1.48, 4.44, 6.67], [-1.48, 4.44, 8.78], [-2.96, 2.96, 8.8], [-0.0, 5.92, 10.87], [-1.48, 4.44, 10.89], [-1.48, 4.44, 12.97], [-2.96, 5.92, 12.97], [-2.96, 2.96, 15.06], [-1.48, 4.44, 15.06], [-1.48, 4.44, 17.16], [-0.0, 2.96, 17.16], [-2.96, 2.96, 19.25], [-1.48, 4.44, 19.24], [-1.49, 4.42, 21.31], [-2.96, 2.98, 21.3], [-3.03, 2.92, 23.78], [-1.51, 4.39, 23.56], [-2.96, 5.92, 6.69], [-1.48, 7.4, 6.67], [-1.48, 7.4, 8.78], [-2.96, 5.92, 8.8], [-2.96, 2.96, 10.87], [-1.48, 7.4, 10.89], [-4.44, 1.48, 12.97], [-5.92, 2.96, 12.97], [-2.96, 5.92, 15.06], [-4.44, 1.48, 15.06], [-1.48, 7.4, 17.16], [-0.0, 5.92, 17.16], [-2.96, 5.92, 19.25], [-1.48, 7.4, 19.24], [-4.4, 1.49, 21.33], [-2.95, 5.93, 21.35], [-2.91, 5.87, 23.4], [-1.45, 7.39, 23.35], [2.96, 5.92, 6.69], [-7.4, 4.44, 6.67], [-7.4, 4.44, 8.78], [2.96, 5.92, 8.8], [-5.92, 5.92, 10.87], [-7.4, 4.44, 10.89], [-7.4, 4.44, 12.97], [0.0, 2.96, 12.97], [0.0, 0.0, 15.06], [-7.4, 4.44, 15.06], [-7.4, 4.44, 17.16], [-5.92, 2.96, 17.16], [2.95, 5.92, 19.26], [-7.4, 4.44, 19.25], [-7.41, 4.44, 21.34], [-5.9, 8.86, 21.36], [-0.08, 0.05, 23.6], [-7.45, 4.41, 23.38], [-0.0, 2.96, 6.69], [1.48, 4.44, 6.67], [1.48, 4.44, 8.78], [-0.0, 2.96, 8.8], [2.96, 5.92, 10.87], [1.48, 4.44, 10.89], [1.48, 4.44, 12.97], [0.0, 5.92, 12.97], [0.0, 2.96, 15.06], [1.48, 4.44, 15.06], [1.48, 4.44, 17.16], [-5.92, 5.92, 17.16], [0.0, 2.96, 19.25], [1.48, 4.44, 19.25], [1.5, 4.43, 21.36], [-0.0, 2.98, 21.34], [-0.02, 2.92, 23.42], [1.51, 4.44, 23.43], [-0.0, 5.92, 6.69], [-1.48, 1.48, 6.67], [-1.48, 1.48, 8.78], [-0.0, 5.92, 8.8], [-0.0, 2.96, 10.87], [-1.48, 1.48, 10.89], [-1.48, 1.48, 12.97], [-2.96, 2.96, 12.97], [0.0, 5.92, 15.06], [-1.48, 1.48, 15.06], [-1.48, 1.48, 17.16], [-0.0, 0.0, 17.16], [0.01, 5.91, 19.26], [-1.48, 1.47, 19.25], [-1.5, 1.49, 21.36], [-0.01, 5.89, 21.35], [0.09, 5.98, 23.51], [-1.5, 1.51, 23.38], [1.22, 6.1, 43.73], [-0.17, 3.21, 42.81], [-0.27, 1.04, 42.08], [1.77, 4.32, 42.12], [-7.2, 5.13, 41.11], [-1.71, 2.2, 40.35], [0.37, 1.38, 39.25], [1.29, 4.02, 39.25], [1.39, 6.2, 38.65], [-0.27, 3.14, 37.64], [-2.99, 1.46, 36.88], [-0.61, 0.85, 36.52], [0.32, 3.45, 35.32], [-6.18, 5.8, 34.96], [-0.02, 1.16, 34.2], [1.29, 4.0, 33.19], [1.4, 6.18, 32.59], [-0.65, 2.93, 32.55], [-7.46, 5.07, 31.5], [-1.97, 2.14, 30.76], [0.81, 5.95, 29.69], [-0.07, 3.28, 29.7], [-0.17, 1.09, 29.05], [1.47, 4.22, 28.1], [-0.62, 2.87, 27.25], [-0.68, 0.55, 26.82], [0.94, 4.0, 25.83], [-7.74, 4.65, 25.7], [-3.71, 3.14, 43.73], [-2.14, 6.17, 42.81], [-2.24, 4.0, 42.08], [-3.16, 1.37, 42.12], [-0.29, 5.13, 41.11], [-3.68, 5.16, 40.35], [-1.6, 4.34, 39.25], [-0.69, 6.98, 39.25], [-3.54, 3.24, 38.65], [-2.24, 6.1, 37.64], [-4.96, 4.42, 36.88], [-2.58, 3.81, 36.52], [-1.65, 6.41, 35.32], [0.73, 5.8, 34.96], [-2.0, 4.12, 34.2], [-0.69, 6.96, 33.19], [-3.53, 3.22, 32.59], [-2.63, 5.89, 32.55], [-0.55, 5.07, 31.5], [-4.0, 5.02, 30.76], [-4.06, 2.84, 29.73], [-2.07, 6.13, 29.67], [-2.16, 3.96, 28.98], [-0.58, 7.04, 27.96], [-2.85, 5.72, 27.26], [-2.91, 3.36, 26.81], [-1.47, 6.92, 25.77], [-1.34, 4.58, 25.44], [-5.69, 6.1, 43.73], [-7.07, 3.21, 42.81], [-4.21, 6.96, 42.08], [-5.13, 4.32, 42.12], [-5.22, 2.17, 41.11], [-5.65, 8.11, 40.35], [-3.57, 7.3, 39.25], [-5.62, 4.02, 39.25], [-5.51, 6.2, 38.65], [-7.17, 3.14, 37.64], [1.94, 4.42, 36.88], [-4.56, 6.77, 36.52], [-6.58, 3.45, 35.32], [-4.2, 2.84, 34.96], [-3.97, 7.08, 34.2], [-5.62, 4.0, 33.19], [-5.51, 6.18, 32.59], [-7.56, 2.93, 32.55], [-5.48, 2.11, 31.5], [-6.0, 8.07, 30.77], [-6.1, 5.91, 29.78], [-6.96, 3.23, 29.76], [-4.14, 6.95, 29.13], [-5.32, 4.21, 28.25], [-7.45, 2.82, 27.46], [-5.16, 6.45, 27.02], [-5.73, 3.56, 26.08], [-3.77, 7.41, 25.45]], "relaxed_positions_A": [[-5.92, 2.96, 6.69], [-4.44, 4.44, 6.67], [-4.44, 4.44, 8.78], [-5.92, 2.96, 8.8], [-2.96, 5.92, 10.87], [-4.44, 4.44, 10.89], [-4.44, 4.44, 12.97], [-5.92, 5.92, 12.97], [-5.92, 2.96, 15.06], [-4.44, 4.44, 15.06], [-4.44, 4.44, 17.16], [-2.96, 2.96, 17.16], [-5.92, 2.96, 19.26], [-4.45, 4.45, 19.26], [-4.43, 4.44, 21.36], [-5.95, 2.95, 21.37], [-5.84, 3.02, 23.41], [-4.43, 4.47, 23.4], [-5.92, 5.92, 6.69], [-4.44, 7.4, 6.67], [-4.44, 7.4, 8.78], [-5.92, 5.92, 8.8], [-5.92, 2.96, 10.87], [-4.44, 7.4, 10.89], [-4.44, 7.4, 12.97], [0.0, 0.0, 12.97], [-5.92, 5.92, 15.06], [-4.44, 7.4, 15.06], [-4.44, 7.4, 17.16], [-2.96, 5.92, 17.16], [-5.92, 5.92, 19.26], [-4.44, 7.4, 19.26], [-4.46, 7.39, 21.33], [-5.91, 5.93, 21.4], [-5.91, 5.88, 23.72], [-4.36, 7.39, 23.73], [-2.96, 2.96, 6.69], [-1.48, 4.44, 6.67], [-1.48, 4.44, 8.78], [-2.96, 2.96, 8.8], [-0.0, 5.92, 10.87], [-1.48, 4.44, 10.89], [-1.48, 4.44, 12.97], [-2.96, 5.92, 12.97], [-2.96, 2.96, 15.06], [-1.48, 4.44, 15.06], [-1.48, 4.44, 17.16], [0.0, 2.96, 17.16], [-2.96, 2.96, 19.25], [-1.48, 4.44, 19.24], [-1.49, 4.42, 21.32], [-2.96, 2.98, 21.31], [-3.03, 2.91, 23.78], [-1.51, 4.41, 23.58], [-2.96, 5.92, 6.69], [-1.48, 7.4, 6.67], [-1.48, 7.4, 8.78], [-2.96, 5.92, 8.8], [-2.96, 2.96, 10.87], [-1.48, 7.4, 10.89], [-4.44, 1.48, 12.97], [-5.92, 2.96, 12.97], [-2.96, 5.92, 15.06], [-4.44, 1.48, 15.06], [-1.48, 7.4, 17.16], [0.0, 5.92, 17.16], [-2.96, 5.92, 19.25], [-1.48, 7.4, 19.25], [-4.4, 1.49, 21.34], [-2.96, 5.93, 21.36], [-2.93, 5.87, 23.4], [-1.45, 7.38, 23.36], [2.96, 5.92, 6.69], [-7.4, 4.44, 6.67], [-7.4, 4.44, 8.78], [2.96, 5.92, 8.8], [-5.92, 5.92, 10.87], [-7.4, 4.44, 10.89], [-7.4, 4.44, 12.97], [0.0, 2.96, 12.97], [0.0, 0.0, 15.06], [-7.4, 4.44, 15.06], [-7.4, 4.44, 17.16], [-5.92, 2.96, 17.16], [2.95, 5.92, 19.27], [-7.4, 4.44, 19.27], [-7.41, 4.45, 21.37], [-5.9, 8.86, 21.4], [-0.12, 0.04, 23.62], [-7.47, 4.43, 23.5], [-0.0, 2.96, 6.69], [1.48, 4.44, 6.67], [1.48, 4.44, 8.78], [-0.0, 2.96, 8.8], [2.96, 5.92, 10.87], [1.48, 4.44, 10.89], [1.48, 4.44, 12.97], [0.0, 5.92, 12.97], [0.0, 2.96, 15.06], [1.48, 4.44, 15.06], [1.48, 4.44, 17.16], [-5.92, 5.92, 17.16], [0.0, 2.96, 19.26], [1.48, 4.44, 19.26], [1.5, 4.43, 21.39], [-0.0, 2.97, 21.36], [-0.05, 2.93, 23.43], [1.5, 4.43, 23.48], [-0.0, 5.92, 6.69], [-1.48, 1.48, 6.67], [-1.48, 1.48, 8.78], [-0.0, 5.92, 8.8], [-0.0, 2.96, 10.87], [-1.48, 1.48, 10.89], [-1.48, 1.48, 12.97], [-2.96, 2.96, 12.97], [0.0, 5.92, 15.06], [-1.48, 1.48, 15.06], [-1.48, 1.48, 17.16], [0.0, 0.0, 17.16], [0.01, 5.91, 19.26], [-1.48, 1.47, 19.26], [-1.5, 1.49, 21.37], [-0.01, 5.88, 21.37], [0.07, 5.98, 23.5], [-1.51, 1.52, 23.38], [1.26, 6.1, 43.75], [-0.12, 3.21, 42.82], [-0.22, 1.04, 42.1], [1.81, 4.32, 42.14], [-7.15, 5.13, 41.13], [-1.67, 2.2, 40.36], [0.41, 1.38, 39.26], [1.33, 4.02, 39.26], [1.43, 6.2, 38.67], [-0.23, 3.14, 37.65], [-2.95, 1.46, 36.9], [-0.57, 0.85, 36.53], [0.37, 3.45, 35.34], [-6.13, 5.8, 34.98], [0.02, 1.16, 34.22], [1.33, 4.0, 33.21], [1.44, 6.18, 32.61], [-0.61, 2.93, 32.57], [-7.41, 5.07, 31.52], [-1.93, 2.14, 30.77], [0.84, 5.96, 29.67], [-0.04, 3.27, 29.69], [-0.14, 1.09, 29.04], [1.51, 4.2, 28.1], [-0.63, 2.86, 27.23], [-0.72, 0.53, 26.83], [0.93, 3.97, 25.83], [-7.76, 4.6, 25.62], [-3.67, 3.14, 43.75], [-2.1, 6.17, 42.82], [-2.2, 4.0, 42.1], [-3.12, 1.37, 42.14], [-0.25, 5.13, 41.13], [-3.64, 5.16, 40.36], [-1.56, 4.34, 39.26], [-0.64, 6.98, 39.26], [-3.5, 3.24, 38.67], [-2.2, 6.1, 37.65], [-4.92, 4.42, 36.9], [-2.54, 3.81, 36.53], [-1.61, 6.41, 35.34], [0.77, 5.8, 34.98], [-1.95, 4.12, 34.22], [-0.64, 6.96, 33.21], [-3.49, 3.22, 32.61], [-2.59, 5.89, 32.57], [-0.51, 5.07, 31.52], [-3.95, 5.02, 30.77], [-4.01, 2.83, 29.73], [-2.05, 6.13, 29.65], [-2.12, 3.96, 28.97], [-0.53, 7.06, 27.94], [-2.83, 5.73, 27.27], [-2.94, 3.39, 26.83], [-1.46, 6.9, 25.77], [-1.36, 4.56, 25.44], [-5.64, 6.1, 43.75], [-7.03, 3.21, 42.82], [-4.17, 6.96, 42.1], [-5.09, 4.32, 42.14], [-5.18, 2.17, 41.13], [-5.61, 8.11, 40.36], [-3.53, 7.3, 39.26], [-5.57, 4.02, 39.26], [-5.47, 6.2, 38.67], [-7.13, 3.14, 37.65], [1.98, 4.42, 36.9], [-4.51, 6.77, 36.53], [-6.54, 3.45, 35.34], [-4.16, 2.84, 34.98], [-3.93, 7.08, 34.22], [-5.58, 4.0, 33.21], [-5.46, 6.18, 32.61], [-7.52, 2.93, 32.57], [-5.44, 2.11, 31.52], [-5.97, 8.06, 30.77], [-6.05, 5.9, 29.79], [-6.94, 3.22, 29.74], [-4.12, 6.94, 29.12], [-5.29, 4.19, 28.24], [-7.46, 2.83, 27.43], [-5.14, 6.46, 27.03], [-5.72, 3.55, 26.07], [-3.77, 7.41, 25.44]], "largest_force_eV_per_A": 0.037}, "run_times": ["structure search with the learned potential PET-MAD and D3 (210 atoms): 466 s on 16 vCPUs (AMD EPYC).", "r²SCAN+rVV10 potentials and edges of a bulk crystal in our DFT code (2 atoms): 6 s on 16 vCPUs (Intel Xeon).", "HSE06 band edges of a bulk crystal in our DFT code (2 atoms): 4 s on 16 vCPUs (AMD EPYC).", "r²SCAN+rVV10 relaxation of a slab in our DFT code, 7 runs (84 to 210 atoms): 65 to 1,414 s each on 16 vCPUs (AMD EPYC).", "r²SCAN+rVV10 single point of a slab in our DFT code, 3 runs (210 atoms): 324 to 420 s each on 60 vCPUs (Intel Xeon).", "r²SCAN+rVV10 single point of a slab in our DFT code, 4 runs (84 to 126 atoms): 88 to 209 s each on 16 vCPUs (AMD EPYC, Intel Xeon)."]}